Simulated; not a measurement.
{"property": "migration barrier, by several methods", "host": "GaAs", "host_structure": "zinc-blende", "defect": "interstitial K", "charge": 1, "unpaired_electrons": 0, "definition": "The highest point of the lowest path that was found on which the guest can travel without end in at least one direction, counted from the defect's lowest form (a form is a relaxed local minimum), at a fixed charge and spin. As for diffusion in equilibrium, the path needn't pass through that form, though a guest that starts there has to get out of it first. The guest may take a host atom's site while that atom stays beside it (within 3.3 Å for the lowest form, unless the path has a lower one, and about 4.7 Å on the way, or 0.3 Å more in the larger cell). It leaves out the energy to form the defect, and any trapping at others. That path is r²SCAN's, for travel in all three dimensions. Only this charge was tried. It needn't be the stable one at a given Fermi level.", "in_every_method": "The structures are r²SCAN's, in fixed supercells on the host's r²SCAN lattice, and the other methods' values are at those. A method shares the doubts of those that it builds on. There is no zero-point, thermal or spin–orbit term, and the two functionals have no added dispersion term. The values are for supercells with no spin polarisation, and a state with opposite moments on two parts of the defect can be lower. A charged cell has a uniform background, and no correction, which would nearly cancel in a barrier.", "check_against_measurements": "The measured barriers were of guests and vacancies, mostly in silicon, all under 2.1 eV, and none of a halogen. RPA+ and CCSD(T) came no nearer than r²SCAN. The search can miss a lower form or path, which no later method would mend, and a measured barrier can include trapping or be along a harder direction.", "methods": [{"method": "r²SCAN", "program": "dft", "how": "Plane-wave PAW DFT, on the host's r²SCAN lattice, with the supercell fixed and all atoms free. Forms were relaxed from many starts and joined by climbing-image elastic bands, in r²SCAN at 420 eV, in 64 sites with 2×2×2 k-points. The search then went on from its low forms and hops in 216 sites with one mean-value k-point. In all it took 42 relaxations and 16 bands in r²SCAN. r²SCAN's barrier is from single points on the deciding structures, at 520 eV with 2×2×2 k-points. Those runs were made earlier, and aren't among the times below.", "known_error": "It missed 20 measured barriers in covalent semiconductors by 0.11 eV on average (at worst 0.75 too low).", "barrier_eV": 1.36}, {"method": "HSE06", "program": "dft", "how": "r²SCAN's value, plus the change from r²SCAN to HSE06 in self-consistent single points, in 64 sites at 520 eV with 2×2×2 k-points.", "known_error": "It missed 20 measured barriers in covalent semiconductors by 0.14 eV on average (at worst 0.76 too low).", "barrier_eV": 1.33}, {"method": "RPA+ on r²SCAN's orbitals", "program": "dft", "how": "r²SCAN's value, plus the change from r²SCAN to exact exchange with random-phase correlation and a local short-range correction, evaluated once on r²SCAN's orbitals. That is for the whole cell of 64 sites at 500 eV, without the cores' correlation, at the one k-point (½, ½, 0).", "known_error": "It missed 19 measured barriers in covalent semiconductors by 0.11 eV on average (at worst 0.78 too low). Another k-point moved its change by up to 0.24 eV in a test with a small gap, and by 0.03 or less in four others.", "barrier_eV": 1.32, "each_run_with_its_scf": ["32.2 minutes on 32 vCPUs, with 25 GiB", "30.4 minutes on 32 vCPUs, with 25 GiB"]}, {"method": "RPA+ on HSE06's orbitals", "program": "dft", "how": "HSE06's value, plus the change from HSE06 to exact exchange with random-phase correlation and a local short-range correction, evaluated once on HSE06's orbitals. That is for the whole cell of 64 sites at 500 eV, without the cores' correlation, at the one k-point (½, ½, 0).", "known_error": "It missed 20 measured barriers in covalent semiconductors by 0.11 eV on average (at worst 0.77 too low). Other k-points moved its change by up to 0.05 eV in five hops in Si and Ge.", "barrier_eV": 1.33, "each_run_with_its_scf": ["40.8 minutes on 32 vCPUs, with 32 GiB", "41.4 minutes on 32 vCPUs, with 32 GiB"]}, {"method": "CCSD(T) embedded in RPA+", "program": "dft", "how": "The value in RPA+ on HSE06's orbitals, plus the change when coupled cluster with singles, doubles and perturbative triples replaces it for a region around the defect, in the same cell and at the same k-point. It keeps about 8 to 11 virtual natural orbitals for each occupied one, with an MP2 correction for more. The rest of the crystal stays in RPA+.", "known_error": "It missed 20 measured barriers in covalent semiconductors by 0.11 eV on average (at worst 0.73 too low). A larger region or more virtual orbitals moved it by up to 0.03 eV in five simple closed-shell hops.", "why_null": "It wasn't run, since a region of whole shells, with all the nearest neighbours of the atoms that change, would have over about 48 occupied orbitals, the limit that was set for these machines' memory.", "barrier_eV": null}], "structures": {"about": "r²SCAN's places in the smaller cell, in Å, of the atoms near the change, at the minimum and then at the saddle, where like atoms are paired by nearness. The saddle needn't lie beside the minimum, so the arrows needn't show a single hop, and an atom's periodic image may be nearer to the guest than the place that is shown.", "unit_cell_ang": [[5.667, 0.0, 0.0], [0.0, 5.667, 0.0], [0.0, 0.0, 5.667]], "supercell_ang": [[0.0, -11.334, 0.0], [-11.334, 0.0, 0.0], [0.0, 0.0, -11.334]], "atoms": ["K 0.00 0.00 0.00 → -1.58 -0.89 0.13", "Ga -1.57 -1.56 -1.57 → -0.75 -2.15 -2.12", "As -2.92 0.00 0.00 → -3.66 0.84 0.81", "As -2.93 -2.93 -2.93 → -2.89 -2.87 -2.86", "Ga -4.27 1.43 -1.43 → -4.27 1.46 -1.43", "As 0.00 0.00 -2.92 → 0.03 0.00 -2.86", "Ga -4.28 -1.43 1.43 → -4.40 -1.36 1.54", "Ga -1.57 1.57 1.57 → -1.49 1.67 1.63", "As 0.00 -2.92 0.00 → 0.25 -3.10 -0.07", "Ga 1.57 -1.57 1.57 → 1.48 -1.43 1.40", "Ga 1.57 1.57 -1.56 → 1.44 1.40 -1.36", "As 2.92 0.00 0.00 → 2.88 -0.01 0.00", "As 0.00 2.92 0.00 → -0.02 2.82 0.03", "As 0.00 0.00 2.92 → 0.00 0.02 2.80", "As -5.67 2.84 0.00 → -5.74 2.90 -0.06", "Ga -1.40 -4.28 -4.28 → -1.42 -4.28 -4.28", "As -5.67 0.00 2.84 → -5.81 0.01 2.96", "Ga 1.43 -1.43 -4.28 → 1.46 -1.42 -4.29", "As -2.93 2.93 2.93 → -2.90 3.02 3.02"]}, "run_times": ["r²SCAN single point, in the DFT code, 2 runs (65 atoms): 27 to 31 s each on 16 vCPUs (AMD EPYC).", "HSE06 single point, in the DFT code, 2 runs (65 atoms): 194 to 195 s each on 16 vCPUs (AMD EPYC).", "RPA+ single point on r²SCAN's orbitals, in the DFT code, 2 runs (65 atoms): 1,825 to 1,933 s each on 32 vCPUs (AMD EPYC).", "RPA+ single point on HSE06's orbitals, in the DFT code, 2 runs (65 atoms): 2,446 to 2,487 s each on 32 vCPUs (AMD EPYC)."]}